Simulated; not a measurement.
{"formula": "Y3SnS2", "space_group": "P-3m1", "property": "orbital make-up of the electronic states", "method": {"name": "r²SCAN, with Löwdin's projections of the states", "program": "our DFT code", "known_error": "In our tests on 61 crystals, our DFT code and VASP agreed within 0.05 eV on a centre and 1 point on a share nine times in ten, but another choice of orbitals often changes a share by 10 to 60% of itself, and typically moves a centre by 0.1 eV, or by 0.3 for an early metal's d and 0.7 for a metal's p."}, "notes": ["Our DFT code projects the states on free atoms' orbitals, made orthogonal by Löwdin's method, and our own script averages over energy, so counts and shares are approximate.", "A shell's centre is the mean energy of the middle 80% of its filled states, over all its element's atoms, and its marks are the means around their 10% and 90% points. Its count includes its share of the bonds, so a formally empty shell has one too.", "Energies are from the Fermi level, and states are counted down to −17 eV. A shell may have gaps between its marks, so its centre is a mean and needn't be a level. Weight in a distant band can pull a mark far out, and the centre too.", "Densities of states are of both spins, and are converged to about 5%, except beside narrow peaks and in dips. Those at the Fermi level are averaged over about 0.1 eV, so beside a steep edge they take in its tail.", "The rest of the states lies in shells that aren't named, such as most elements' outer s, or in no orbital, as between the atoms. Most metals' empty p shells aren't projected on, so their neighbours' counts and shares take in part of that weight.", "The d shell of Y is wide enough to take in part of the neighbours' states, so its weight in the filled states and at the Fermi level can be too high.", "These states are calculated without spin–orbit coupling, which would split Sn 5p."], "caution": "The crystal's structure or ground state is in some doubt; see the notes after the results.", "structure": {"cell": {"a": 3.99, "c": 10.368}, "sites": [["Y", "1a", 0, 0, 0], ["Y", "2d", "1/3", "2/3", 0.3042], ["Sn", "1b", 0, 0, 0.5], ["S", "2d", "1/3", "2/3", 0.8477]], "relaxed_in": "r²SCAN", "starting_structure": "a guess, made by putting other elements into another crystal's structure, and relaxing or resizing it with learned potentials"}, "values": {"filled_shells": {"Y 4d": {"electrons_per_atom": 2.1, "centre_eV": null, "lower_mark_eV": null, "upper_mark_eV": -0.3}, "Sn 5s": {"electrons_per_atom": 1.4, "centre_eV": -7.4, "lower_mark_eV": -8.4, "upper_mark_eV": -5.8}, "Sn 5p": {"electrons_per_atom": 3.0, "centre_eV": -1.96, "lower_mark_eV": -3.5, "upper_mark_eV": -0.4}, "S 3p": {"electrons_per_atom": 4.6, "centre_eV": -5.39, "lower_mark_eV": -6.3, "upper_mark_eV": -4.6}}, "states_at_the_fermi_level_per_eV_per_atom": 0.6, "mean_states_per_eV_per_atom_in_ranges_from_the_fermi_level": {"−1.5 to 0 eV": 0.35, "−0.3 to 0 eV": 0.61, "0 to 0.3 eV": 0.52, "0 to 1.5 eV": 0.54}, "shares_at_the_fermi_level_percent": {"Y 4d": 65, "Sn 5p": 25, "S 3p": 5, "the rest": 5}, "states_at_the_fermi_level_per_eV_per_atom_of_its_element": {"Y 4d": 0.77, "Sn 5s": 0.014, "Sn 5p": 0.91, "S 3p": 0.086}}, "ground_state": {"method": "r²SCAN", "program": "our DFT code", "energy_above_hull_meV_per_atom": 86, "magnetic_order": "none"}, "notes_on_the_results": {"notes": ["Part of Y 4d lies far down, among the s bands, which pull its lower mark down to −9.5 eV, and can pull its centre too, which comes out at −3.36 eV, so neither is given as a value.", "Within 1.5 eV of the Fermi level the density of states, per eV and atom and averaged over about 0.1 eV, is highest (0.72) at the upper end of that range. Within 1.5 eV of the Fermi level it is lowest (0.20) at −0.60 eV.", "The remaining notes are on the crystal's structure and ground state.", "Another structure of this formula, one built by analogy with a form of Y₃SiS₂, in space group Immm, lies 30 meV per atom below the crystal."]}, "run_times": {"this_property": ["Our DFT code, r²SCAN single point with density of states (6 atoms, 400 k-points, 2,527-point k-mesh for the density of states): 9 s on 16 vCPUs (AMD EPYC)."]}}